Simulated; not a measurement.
{"series": "Selective deposition: CoCp(CO)₂ [dicarbonyl(cyclopentadienyl)cobalt] on a layer of each inhibitor on bare Cu(111)", "what_changes": "the inhibitor", "about": "These values are gathered from the members' own records, and the series may have further members that aren't given here. A pair of members is compared in the methods that have both. The methods disagree on it if two put it in opposite orders, each by more than any stated margin, and it's otherwise too close to tell if one is within that margin. Signs are counted likewise. A percentage is null where the mean size is within the margin. Agreement between methods doesn't show that they're right.", "quantities": [{"quantity": "the whole precursor's adsorption energy on the full layer, in eV", "methods_and_checks": ["Plane-wave PAW DFT on slabs in the DFT code. Learned potentials proposed the structures, r²SCAN+rVV10 converged them, and any other method is a single point on those. Energies have no zero-point terms. Each member has the fastest of its searched reactions, by transition-state theory at 250 °C and 10 Pa, so the sort can change along the series. A product can fall back until its by-product leaves, or until a further step uses it up, which is assumed to take a second. An H atom that splits off an arriving molecule on a metal is assumed not to return. The layer is one packing in a small periodic cell, on an ideal slab, and a missing molecule repeats in every cell. A real layer has a range of gaps, and boundaries and dirt, and can spread aside to make room. A co-reactant can also change it, as by hydrolysing a silane's remaining ligands. So these numbers don't say whether a real film grows. No barrier in a layer has been checked against a measurement. Forty cases on layers were searched again, from another seed and with twice the effort. In r²SCAN+rVV10, 76 bound states moved by 0.06 eV on average (5% of the binding), and three were lower by 0.2 to 0.9 eV. 126 reactions' tops moved by 0.15 eV (13% of their mean distance from the gas's level): 12 were lower by 0.2 to 1.3 eV, and 14 higher by 0.2 to 1.0. So the fastest rate at 250 °C moved over a hundredfold on 17 of 75 faces. Both searches share their potentials and their rules for sites, and can miss the same path. These are calculated steps on ideal slabs, and no forecast of whether or where a film grows, even where the methods agree. A rule that we built on such steps called 22 of 50 published cases of selective deposition rightly (44%), where always saying “no selectivity” gets 25."], "members": [{"member": "AcOH [acetic acid]", "r²SCAN+rVV10": -0.45, "rev-vdW-DF2": -0.37, "optB88-vdW": -0.57}, {"member": "BuSH [butanethiol]", "r²SCAN+rVV10": -0.37, "rev-vdW-DF2": -0.35, "optB88-vdW": -0.53}, {"member": "Hacac [acetylacetone (enol)]", "r²SCAN+rVV10": -0.75, "rev-vdW-DF2": -0.32, "optB88-vdW": -0.5}]}, {"quantity": "the energy of the fastest reaction's top on the full layer, from the reactants, in eV"}, {"quantity": "the whole precursor's adsorption energy on the layer with one molecule missing, in eV", "methods_and_checks": ["Plane-wave PAW DFT on slabs in the DFT code. Learned potentials proposed the structures, r²SCAN+rVV10 converged them, and any other method is a single point on those. Energies have no zero-point terms. Each member has the fastest of its searched reactions, by transition-state theory at 250 °C and 10 Pa, so the sort can change along the series. A product can fall back until its by-product leaves, or until a further step uses it up, which is assumed to take a second. An H atom that splits off an arriving molecule on a metal is assumed not to return. The layer is one packing in a small periodic cell, on an ideal slab, and a missing molecule repeats in every cell. A real layer has a range of gaps, and boundaries and dirt, and can spread aside to make room. A co-reactant can also change it, as by hydrolysing a silane's remaining ligands. So these numbers don't say whether a real film grows. No barrier in a layer has been checked against a measurement. Forty cases on layers were searched again, from another seed and with twice the effort. In r²SCAN+rVV10, 76 bound states moved by 0.06 eV on average (5% of the binding), and three were lower by 0.2 to 0.9 eV. 126 reactions' tops moved by 0.15 eV (13% of their mean distance from the gas's level): 12 were lower by 0.2 to 1.3 eV, and 14 higher by 0.2 to 1.0. So the fastest rate at 250 °C moved over a hundredfold on 17 of 75 faces. Both searches share their potentials and their rules for sites, and can miss the same path. These are calculated steps on ideal slabs, and no forecast of whether or where a film grows, even where the methods agree. A rule that we built on such steps called 22 of 50 published cases of selective deposition rightly (44%), where always saying “no selectivity” gets 25."], "members": [{"member": "AcOH [acetic acid]", "r²SCAN+rVV10": -0.69, "rev-vdW-DF2": -0.55, "optB88-vdW": -0.78}, {"member": "BuSH [butanethiol]", "r²SCAN+rVV10": -0.5, "rev-vdW-DF2": -0.41, "optB88-vdW": -0.65}, {"member": "Hacac [acetylacetone (enol)]", "r²SCAN+rVV10": -1.25, "rev-vdW-DF2": -0.87, "optB88-vdW": -1.02}]}, {"quantity": "the energy of the fastest reaction's top on the layer with one molecule missing, from the reactants, in eV"}]}